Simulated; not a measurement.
{"material": "Pm-3m SrTiO₃(100) on Fm-3m KH(100)", "family": "junctions of semiconductors and insulators", "design": {"substrate": "KH", "film": "SrTiO3", "fit": 1}, "method": "One abrupt interface between two stoichiometric slabs in vacuum, at 0 K, with the film strained to the substrate. Indices are on the axes of each space group's standard setting. Each crystal was relaxed beforehand in r²SCAN+rVV10 in VASP. The learned potential PET-MAD ranked its faces and endings, and with D3 chose the arrangement, and but for magnetic metals and some other magnets set the film's thinning and inner displacements and each slab's far face, which DFT holds as they are. r²SCAN+rVV10 in our DFT code (PAW, 480 eV, dipole correction) relaxed up to 6 Å on each side of the interface, and the same atoms of each slab alone, for up to three pairs of endings. The values are those of the pair with the highest work of separation less the cost of its two cuts, which is the potential's less what the bare slabs gain in DFT. Band edges are those of the unstrained bulk crystals in HSE06, plus any spin–orbit shift from r²SCAN in VASP, lined up by the atoms' potentials in each slab's middle, and followed to the interface along any field there.", "check_against_measurements": {"summary": "The valence offsets were compared with published measurements on 103 pairs, whatever face was measured, and the conduction offsets on 40, many of them derived from measured gaps. They were 0.91 and 0.93 eV off (root mean square). Half of the valence offsets were within 0.38 eV, but 19 missed by over 1 eV, and the worst by 3.9 eV. Sorted afterwards, those with a face that is said to be made neutral by a partly filled plane, or with a warning of a field, did no better than predicting no change, and those with a gap of over 6 eV were about 1.2 eV off. The work and the dipole are unchecked. About a fifth of the library was added after this comparison: most of its magnets, ordered alloys and semimetals, every crystal of over 24 atoms, and those with Pr, Nd or a noble gas.", "properties": {"valence offset": {"bar": "missed, with a mean error in a change of 0.92 eV, against a bar of 0.35 and 1.76 for predicting no change", "least_change_taken_as_resolved": "0.95 eV"}, "conduction offset": {"bar": "missed, with a mean error in a change of 0.70 eV, against a bar of 0.35 and 1.42 for predicting no change", "least_change_taken_as_resolved": "0.95 eV"}}}, "known_limit": "Our DFT code often warns that a k-mesh, which is shifted off Γ, lacks the crystal's symmetry. For 107 bulk crystals with that warning, the HSE06 gaps were within 0.1 eV of VASP's. Its effect on the slabs is untested.", "warnings": ["Nothing tests how far the two crystals would react in time, or whether this interface could be grown. Other faces, endings or oxygen contents can give very different values."], "substrate": {"formula": "KH", "space_group": "Fm-3m", "lattice_lengths_A": [5.623, 5.623, 5.623], "face": "(100)", "cells_in_the_ending": 1, "outer_planes_before_relaxing": "KH, KH at 2.8 Å", "on_the_relaxed_bare_face": "each element's outermost atom lies at a depth of 0.0 Å for K and 0.1 Å for H", "hse06_gap_eV": 4.51, "r2scan_rvv10_gap_without_spin_orbit_coupling_eV": 3.82, "spin_orbit_coupling_included": false, "bare_ionisation_energy_eV": 4.45, "bare_electron_affinity_eV": -0.06}, "film": {"formula": "SrTiO3", "space_group": "Pm-3m", "lattice_lengths_A": [3.902, 3.902, 3.902], "face": "(100)", "cells_in_the_ending": 1, "outer_planes_before_relaxing": "TiO₂, SrO at 2.0 Å", "on_the_relaxed_bare_face": "each element's outermost atom lies at a depth of 0.0 Å for O, 0.1 Å for Ti and 1.8 Å for Sr", "note": "The lattice lengths are the unstrained crystal's, and the bare levels the strained film's.", "hse06_gap_eV": 3.34, "r2scan_rvv10_gap_without_spin_orbit_coupling_eV": 2.27, "spin_orbit_coupling_included": true, "bare_ionisation_energy_eV": 7.09, "bare_electron_affinity_eV": 3.76}, "fit": "1 cell of SrTiO₃(100) on 1 of KH(100), with [001] along [011], in 15.8 Å² and 39 atoms; the film is strained by +1.9% and +1.9% in the plane and −0.9% along its normal", "values": {"valence_offset_eV": -0.66, "conduction_offset_eV": -1.83, "work_of_separation_J_per_m2": 1.78, "shortest_distance_across_A": 1.97, "interface_dipole_eV": 1.99, "alignment": "staggered (type II), with the lower conduction edge in SrTiO₃ and the higher valence edge in KH"}, "standard_errors": {}, "definitions": {"valence_offset_eV": "The film's valence edge less the substrate's.", "conduction_offset_eV": "The film's conduction edge less the substrate's.", "work_of_separation_J_per_m2": "The energy to part the interface into two relaxed slabs, with the film still strained.", "shortest_distance_across_A": "The shortest distance between an atom of the substrate and one of the film.", "interface_dipole_eV": "How far joining raises the film's levels against the substrate's, from where a common vacuum level puts them."}, "search": ["the learned potential PET-MAD, with D3's dispersion, relaxed 32 placings of 2 pairs of endings, and has a work of separation of 1.81 J/m² for this one", "KH ends, before relaxing and in one cell of its face, in KH, KH at 2.8 Å", "SrTiO₃ ends, before relaxing and in one cell of its face, in TiO₂, SrO at 2.0 Å"], "other_endings": ["in the same DFT with SrTiO₃ ending in SrO, TiO₂ at 2.0 Å, which ranks 0.90 J/m² behind: valence offset +0.29 eV, conduction offset −0.88 eV, dipole +0.49 eV and work of separation 0.88 J/m², with a bare ionisation energy of 4.64 eV for SrTiO₃ and O–K nearest across (its joined cell's furthest atom, of Sr, moved 0.24 Å)"], "bonding": "shortest distance across 1.97 Å (Ti–H, the film's atom first); contacts within 1.17 times their covalent radii and 0.7 Å of both atoms' shortest: Ti–H 6.3 per nm² at 1.97 Å, O–K 25.3 per nm² at 2.72–2.78 Å", "structure": {"cell_A": [[3.976, 0.0, 0.0], [0.0, 3.976, 0.0], [0.0, 0.0, 50.4]], "symbols": "K H K H K H K H K H K H K H Sr O Ti O O Sr O Ti O O Sr O Ti O O Sr O Ti O O Sr O Ti O O", "substrate_atoms": 14, "positions_from_the_learned_potential_A": [[3.98, 3.98, 7.17], [1.98, 1.99, 7.21], [2.0, 2.0, 9.98], [3.97, 0.0, 9.98], [0.0, 0.0, 12.79], [1.99, 1.99, 12.79], [1.99, 1.99, 15.6], [3.98, -0.0, 15.6], [0.0, 0.0, 18.41], [1.99, 1.99, 18.41], [1.98, 2.0, 21.21], [3.96, 0.01, 21.16], [3.96, 0.03, 23.98], [2.03, 1.97, 23.94], [0.05, 0.02, 42.99], [2.0, 1.99, 43.23], [2.04, 2.01, 41.36], [2.02, 0.0, 41.31], [0.02, 2.0, 41.31], [0.03, 0.01, 39.31], [2.01, 1.99, 39.36], [2.01, 1.99, 37.45], [2.01, 0.01, 37.45], [0.02, 1.99, 37.45], [0.02, 0.01, 35.51], [2.01, 1.99, 35.51], [2.01, 1.99, 33.58], [2.01, 0.01, 33.58], [0.02, 1.99, 33.58], [0.02, 0.01, 31.65], [2.01, 1.99, 31.65], [1.93, 2.07, 29.73], [2.03, 3.95, 29.72], [0.06, 1.97, 29.72], [3.93, 0.08, 27.76], [2.06, 1.94, 27.8], [1.9, 2.1, 25.91], [2.02, 3.94, 25.87], [0.07, 1.98, 25.87]], "relaxed_positions_A": [[3.98, 3.98, 7.17], [1.98, 1.99, 7.21], [2.0, 2.0, 9.98], [3.97, 0.0, 9.98], [0.0, 0.0, 12.79], [1.99, 1.99, 12.79], [1.99, 1.99, 15.6], [3.98, 0.0, 15.6], [0.0, 0.0, 18.41], [1.99, 1.99, 18.41], [1.98, 2.0, 21.2], [3.97, 0.01, 21.17], [3.96, 0.04, 23.99], [2.02, 1.98, 23.96], [0.05, 0.01, 43.01], [2.0, 1.98, 43.25], [2.04, 2.0, 41.38], [2.02, -0.0, 41.33], [0.03, 1.99, 41.33], [0.04, -0.0, 39.33], [2.01, 1.98, 39.38], [2.02, 1.99, 37.47], [2.02, -0.0, 37.47], [0.03, 1.99, 37.47], [0.03, -0.0, 35.53], [2.02, 1.99, 35.53], [2.02, 1.99, 33.6], [2.02, -0.0, 33.6], [0.03, 1.99, 33.6], [0.03, -0.0, 31.66], [2.02, 1.99, 31.66], [1.94, 2.06, 29.74], [2.03, 3.94, 29.74], [0.06, 1.97, 29.74], [3.93, 0.07, 27.78], [2.06, 1.94, 27.81], [1.9, 2.1, 25.92], [2.01, 3.93, 25.89], [0.07, 1.99, 25.89]], "largest_force_eV_per_A": 0.079}, "run_times": ["structure search with the learned potential PET-MAD and D3 (39 atoms): 126 s on 16 vCPUs (Intel Xeon).", "r²SCAN+rVV10 potentials and edges of a bulk crystal in our DFT code, 2 runs (2 to 5 atoms): 4 to 6 s each on 16 vCPUs (AMD EPYC, Intel Xeon).", "HSE06 band edges of a bulk crystal in our DFT code, 2 runs (2 to 5 atoms): 4 to 5 s each on 16 vCPUs (AMD EPYC, Intel Xeon).", "r²SCAN+rVV10 relaxation of a slab in our DFT code, 5 runs (14 to 39 atoms): 12 to 69 s each on 16 vCPUs (AMD EPYC, Intel Xeon).", "r²SCAN+rVV10 single point of a slab in our DFT code, 5 runs (14 to 39 atoms): 10 to 46 s each on 16 vCPUs (Intel Xeon)."]}